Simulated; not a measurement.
{"series": "added HCl (3/4 for each (1×1) cell), on bare (001) faces of the class: oxide", "what_changes": "the material, and with it the slab's cell and thickness", "about": "These values are gathered from the members' own records, and the series may have further members that aren't given here. A pair of members is compared in the methods that have both. The methods disagree on it if two put it in opposite orders, each by more than any stated margin, and it's otherwise too close to tell if one is within that margin. Signs are counted likewise. A percentage is null where the mean size is within the margin. Agreement between methods doesn't show that they're right.", "quantities": [{"quantity": "the mean energy of HCl(g) → HCl(surface, split or whole), in eV", "methods_and_checks": ["r²SCAN+rVV10, on the lowest structures that a search on learned potentials and DFT's relaxations found. A mean or a change counts from the starting surface. RPBE, rev-vdW-DF2 and HSE06 are single points on the r²SCAN+rVV10 structures and lattice, and of those only rev-vdW-DF2 has dispersion. The cell keeps the untreated lattice, so a modified layer can be strained. Energies have no zero-point, thermal or spin–orbit terms, and none is a barrier. These values haven't been checked against measurements. The starting surface is a rearranged form, which a search with nothing added found below the surface as it was first made."], "members": [{"member": "a rearranged form of bare monoclinic HfO₂(001), at 2.8 per nm²", "note": "Back bonds broken in the cell: 1. Added atoms that lie beneath a neighbour, other than H on N, O or a halogen: 0. Still whole: 0 of the 3 HCl. New bonds among the surface's own atoms: 1 Hf–O.", "r²SCAN+rVV10": -2.21, "RPBE": -1.26, "rev-vdW-DF2": -1.94, "HSE06": -1.83}, {"member": "a rearranged form of bare monoclinic ZrO₂(001), at 2.8 per nm²", "note": "Back bonds broken in the cell: 1. Added atoms that lie beneath a neighbour, other than H on N, O or a halogen: 0. Still whole: 0 of the 3 HCl. New bonds among the surface's own atoms: 1 Zr–O.", "r²SCAN+rVV10": -2.18, "RPBE": -1.2, "rev-vdW-DF2": -1.91, "HSE06": -1.76}], "agreement": {"margin": 0.03, "all methods": {"on_each_member's_sign": {"agree": 2, "disagree": 0}, "on_each_pair's_order": {"agree": 0, "disagree": 0, "too_close_to_tell": 1}}, "RPBE against r²SCAN+rVV10": {"on_each_member's_sign": {"agree": 2, "disagree": 0}, "on_each_pair's_order": {"agree": 0, "disagree": 0, "too_close_to_tell": 1}, "mean_difference": 0.965, "mean_absolute_difference_as_percent_of_the_mean_size": 44.0, "mean_absolute_difference_in_changes_between_members_as_percent_of_their_mean_size": null}, "rev-vdW-DF2 against r²SCAN+rVV10": {"on_each_member's_sign": {"agree": 2, "disagree": 0}, "on_each_pair's_order": {"agree": 0, "disagree": 0, "too_close_to_tell": 1}, "mean_difference": 0.27, "mean_absolute_difference_as_percent_of_the_mean_size": 12.3, "mean_absolute_difference_in_changes_between_members_as_percent_of_their_mean_size": null}, "HSE06 against r²SCAN+rVV10": {"on_each_member's_sign": {"agree": 2, "disagree": 0}, "on_each_pair's_order": {"agree": 0, "disagree": 0, "too_close_to_tell": 1}, "mean_difference": 0.4, "mean_absolute_difference_as_percent_of_the_mean_size": 18.2, "mean_absolute_difference_in_changes_between_members_as_percent_of_their_mean_size": null}}}, {"quantity": "the rise of the vacuum level over the slab's inside, in eV", "methods_and_checks": ["r²SCAN+rVV10, on the lowest structures that a search on learned potentials and DFT's relaxations found. A mean or a change counts from the starting surface. RPBE, rev-vdW-DF2 and HSE06 are single points on the r²SCAN+rVV10 structures and lattice, and of those only rev-vdW-DF2 has dispersion. The cell keeps the untreated lattice, so a modified layer can be strained. Energies have no zero-point, thermal or spin–orbit terms, and none is a barrier. These values haven't been checked against measurements. The starting surface is a rearranged form, which a search with nothing added found below the surface as it was first made. A rebuilt layer's shift of levels depends on the structure that its search ended in, which all the methods share. In 76 such layers a second search moved it by a mean 22% (0.24 eV) in r²SCAN+rVV10, and by up to 2 eV, with a change of sign. It moved 78 plain overlayers' shifts by a mean 4%, and seven of those by 0.05 to 0.5 eV."], "members": [{"member": "a rearranged form of bare monoclinic HfO₂(001), at 2.8 per nm²", "r²SCAN+rVV10": -0.09, "RPBE": -0.04, "rev-vdW-DF2": -0.11, "HSE06": -0.08}, {"member": "a rearranged form of bare monoclinic ZrO₂(001), at 2.8 per nm²", "r²SCAN+rVV10": 0.03, "RPBE": 0.07, "rev-vdW-DF2": 0.0, "HSE06": 0.02}], "agreement": {"margin": 0.03, "all methods": {"on_each_member's_sign": {"agree": 1, "disagree": 0, "too_close_to_tell": 1}, "on_each_pair's_order": {"agree": 1, "disagree": 0}}, "RPBE against r²SCAN+rVV10": {"on_each_member's_sign": {"agree": 1, "disagree": 0, "too_close_to_tell": 1}, "on_each_pair's_order": {"agree": 1, "disagree": 0}, "mean_difference": 0.045, "mean_absolute_difference_as_percent_of_the_mean_size": 75.0, "mean_absolute_difference_in_changes_between_members_as_percent_of_their_mean_size": 8.3}, "rev-vdW-DF2 against r²SCAN+rVV10": {"on_each_member's_sign": {"agree": 1, "disagree": 0, "too_close_to_tell": 1}, "on_each_pair's_order": {"agree": 1, "disagree": 0}, "mean_difference": -0.025, "mean_absolute_difference_as_percent_of_the_mean_size": 41.7, "mean_absolute_difference_in_changes_between_members_as_percent_of_their_mean_size": 8.3}, "HSE06 against r²SCAN+rVV10": {"on_each_member's_sign": {"agree": 1, "disagree": 0, "too_close_to_tell": 1}, "on_each_pair's_order": {"agree": 1, "disagree": 0}, "mean_difference": 0.0, "mean_absolute_difference_as_percent_of_the_mean_size": 16.7, "mean_absolute_difference_in_changes_between_members_as_percent_of_their_mean_size": 16.7}}}]}